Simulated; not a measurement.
{"series": "Adsorption of SiMe3(NMe2) on bare oxides", "what_changes": "the oxide", "about": "These values are gathered from the members' own records, and the series may have further members that aren't given here. A pair of members is compared in the methods that have both. The methods disagree on it if two put it in opposite orders, each by more than any stated margin, and it's otherwise too close to tell if one is within that margin. Signs are counted likewise. A percentage is null where the mean size is within the margin. Agreement between methods doesn't show that they're right.", "quantities": [{"quantity": "adsorption energy, in eV", "methods_and_checks": ["Plane-wave PAW DFT, with one adsorbate in a periodic slab's cell. A learned potential proposed the poses, r²SCAN+rVV10 relaxed the best, and the other functionals took its lowest structure, which they relaxed again on metals and left as it was elsewhere, so another form may be lower in them. Each value is for the lowest structure found in which the adsorbate stays whole, counted from the clean slab and the free adsorbate, and is negative for binding. A member that reacted in every start, or in effect in its lowest structure, is missing. Reactions weren't searched for and no barrier was calculated, so a member with no remark on a lower product may be only metastable too. Members can also differ in their cell, as each one's coverage shows, and unlike surfaces in their slab's thickness and in how fully they're ended."], "members": [{"member": "bare MgO(100)", "note": "0.7 per nm²; N bonded to the surface's Mg at 2.46 Å; its class is unchecked against measurements", "r²SCAN+rVV10": -0.87, "rev-vdW-DF2": -0.65, "RPBE-D3": -1.15, "HSE06-D3": -1.14, "ωB97M-V": -0.94}, {"member": "bare α-Al₂O₃(0001)", "note": "0.7 per nm²; N bonded to the surface's Al at 1.99 Å; its class is unchecked against measurements", "r²SCAN+rVV10": -2.36, "rev-vdW-DF2": -2.15, "RPBE-D3": -2.26, "HSE06-D3": -2.55, "ωB97M-V": -2.45}, {"member": "bare α-quartz SiO₂(0001), closed by siloxane bridges", "note": "0.7 per nm²; no bond to the surface; its class is unchecked against measurements", "r²SCAN+rVV10": -0.52, "rev-vdW-DF2": -0.47, "RPBE-D3": -0.54, "HSE06-D3": -0.62, "ωB97M-V": -0.59}, {"member": "bare anatase TiO₂(101)", "note": "0.9 per nm²; N bonded to the surface's Ti at 2.39 Å; its class is unchecked against measurements", "r²SCAN+rVV10": -1.25, "rev-vdW-DF2": -1.02, "RPBE-D3": -1.19, "HSE06-D3": -1.37, "ωB97M-V": -1.32}, {"member": "bare NiO(100)", "note": "0.7 per nm²; N bonded to the surface's Ni at 2.20 Å; its class is unchecked against measurements", "r²SCAN+rVV10": -1.45, "rev-vdW-DF2": -1.18, "RPBE-D3": -1.36, "HSE06-D3": -1.3}, {"member": "bare Cu₂O(111)", "note": "0.8 per nm²; N bonded to the surface's Cu at 1.97 Å; counted from a metastable form of the clean slab; its class is unchecked against measurements", "r²SCAN+rVV10": -1.8, "rev-vdW-DF2": -1.58, "RPBE-D3": -1.94, "HSE06-D3": -1.92, "ωB97M-V": -1.92}, {"member": "bare wurtzite ZnO(10-10)", "note": "0.7 per nm²; N bonded to the surface's Zn at 2.13 Å; its class is unchecked against measurements", "r²SCAN+rVV10": -1.68, "rev-vdW-DF2": -1.39, "RPBE-D3": -1.64, "HSE06-D3": -1.63, "ωB97M-V": -1.67}, {"member": "bare β-Ga₂O₃(010)", "note": "0.7 per nm²; N bonded to the surface's Ga at 2.06 Å; counted from a metastable form of the clean slab; its class is unchecked against measurements", "r²SCAN+rVV10": -2.08, "rev-vdW-DF2": -1.76, "RPBE-D3": -1.65, "HSE06-D3": -2.04, "ωB97M-V": -2.11}, {"member": "bare bixbyite Y₂O₃(111)", "note": "0.5 per nm²; N bonded to the surface's Y at 2.77 Å; its class is unchecked against measurements", "r²SCAN+rVV10": -1.36, "rev-vdW-DF2": -1.15, "RPBE-D3": -1.27, "HSE06-D3": -1.56, "ωB97M-V": -1.44}, {"member": "bare monoclinic ZrO₂(-111)", "note": "0.8 per nm²; N bonded to the surface's Zr at 2.56 Å; its class is unchecked against measurements", "r²SCAN+rVV10": -1.34, "rev-vdW-DF2": -1.12, "RPBE-D3": -1.17, "HSE06-D3": -1.48, "ωB97M-V": -1.46}, {"member": "bare α-MoO₃(010)", "note": "0.8 per nm²; no bond to the surface; the search also met a lower product of a reaction, at -1.07 eV in r²SCAN+rVV10; its class is unchecked against measurements; its own record has a doubt", "r²SCAN+rVV10": -0.74, "rev-vdW-DF2": -0.74, "RPBE-D3": -0.7, "HSE06-D3": -0.46}, {"member": "bare bixbyite In₂O₃(111)", "note": "0.6 per nm²; N bonded to the surface's In at 2.44 Å; its class is unchecked against measurements", "r²SCAN+rVV10": -1.44, "rev-vdW-DF2": -1.11, "RPBE-D3": -1.06, "HSE06-D3": -1.46, "ωB97M-V": -1.5}, {"member": "bare rutile SnO₂(110)", "note": "0.8 per nm²; N bonded to the surface's Sn at 2.47 Å; the search also met a lower product of a reaction, at -2.63 eV in r²SCAN+rVV10; that product may have a partly filled band, so its energy may depend more than usual on the coverage; its class is unchecked against measurements; its own record has a doubt", "r²SCAN+rVV10": -1.82, "rev-vdW-DF2": -1.44, "RPBE-D3": -1.25, "HSE06-D3": -1.83, "ωB97M-V": -1.95}, {"member": "bare hexagonal La₂O₃(0001)", "note": "0.8 per nm²; N bonded to the surface's La at 2.90 Å; its class is unchecked against measurements", "r²SCAN+rVV10": -0.95, "rev-vdW-DF2": -0.78, "RPBE-D3": -0.88, "HSE06-D3": -1.2, "ωB97M-V": -1.01}, {"member": "bare monoclinic HfO₂(-111)", "note": "0.8 per nm²; N bonded to the surface's Hf at 2.51 Å; its class is unchecked against measurements", "r²SCAN+rVV10": -1.42, "rev-vdW-DF2": -1.16, "RPBE-D3": -1.19, "HSE06-D3": -1.51, "ωB97M-V": -1.52}, {"member": "bare monoclinic WO₃(001)", "note": "0.9 per nm²; N bonded to the surface's W at 2.62 Å; its class is unchecked against measurements", "r²SCAN+rVV10": -0.96, "rev-vdW-DF2": -0.64, "RPBE-D3": -0.94, "HSE06-D3": -1.02, "ωB97M-V": -1.04}], "agreement": {"margin": 0.05, "all methods": {"on_each_member's_sign": {"agree": 16, "disagree": 0}, "on_each_pair's_order": {"agree": 89, "disagree": 19, "too_close_to_tell": 12}}, "rev-vdW-DF2 against r²SCAN+rVV10": {"on_each_member's_sign": {"agree": 16, "disagree": 0}, "on_each_pair's_order": {"agree": 104, "disagree": 2, "too_close_to_tell": 14}, "mean_difference": 0.231, "mean_absolute_difference_as_percent_of_the_mean_size": 16.8, "mean_absolute_difference_in_changes_between_members_as_percent_of_their_mean_size": 18.6}, "RPBE-D3 against r²SCAN+rVV10": {"on_each_member's_sign": {"agree": 16, "disagree": 0}, "on_each_pair's_order": {"agree": 96, "disagree": 10, "too_close_to_tell": 14}, "mean_difference": 0.116, "mean_absolute_difference_as_percent_of_the_mean_size": 12.4, "mean_absolute_difference_in_changes_between_members_as_percent_of_their_mean_size": 39.9}, "HSE06-D3 against r²SCAN+rVV10": {"on_each_member's_sign": {"agree": 16, "disagree": 0}, "on_each_pair's_order": {"agree": 105, "disagree": 6, "too_close_to_tell": 9}, "mean_difference": -0.0656, "mean_absolute_difference_as_percent_of_the_mean_size": 9.5, "mean_absolute_difference_in_changes_between_members_as_percent_of_their_mean_size": 28.6}, "ωB97M-V against r²SCAN+rVV10": {"on_each_member's_sign": {"agree": 14, "disagree": 0}, "on_each_pair's_order": {"agree": 86, "disagree": 0, "too_close_to_tell": 5}, "mean_difference": -0.0764, "mean_absolute_difference_as_percent_of_the_mean_size": 5.5, "mean_absolute_difference_in_changes_between_members_as_percent_of_their_mean_size": 7.1}}}]}